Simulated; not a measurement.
{"reaction": "RuCp2 + Si(OH)4 → Ru(OSi(OH)3)Cp + CpH", "site": "Si(OH)4 stands for a silanol, in a model with no Si–H. The surface is silica.", "what": "Exchange. It breaks Ru–C and H–O, and makes Ru–O and H–C.", "abbreviations": {"CpH": "cyclopentadiene, C5H6", "Cp": "cyclopentadienyl, C5H5"}, "about": "In area-selective deposition, unwanted growth often starts at a few sites or flaws of the surface that should stay bare. This is one first reaction at such a site, of a precursor, a fragment of one, an inhibitor, a co-reactant or a by-product. The second reactant is a small molecule that stands for one site of a surface, and its other groups only cap the bonds that would go on into the solid. It's free in the gas, so it lacks the solid's stiffness, crowding and neighbouring sites, and a cap that bends round and binds can set a value or a trend. Each molecule is taken as a monomer, though some dimerise, as many of Al's do. The entropies and rates are those of two free molecules, so they don't give a chance of sticking to a surface. The reaction was listed by rule, so the same pair may react faster in another way, and its molecules may never have been made. A complex may be held by a cap, and needn't be the lowest. Formulas show which atoms were joined at the start, and no multiple bonds.", "method": {"program": "PySCF 2.15.1, in Gaussian basis sets with density fitting. Elements beyond Kr have scalar-relativistic core potentials, and lighter ones no relativity.", "search": "The learned potential OrbMol-v2 searched each molecule's shapes, conformers and spins. It sought the path from random guesses with the bonds half made, and by drawing the free molecules together, and followed each saddle down on both sides. Isomers of one complex are taken to interconvert freely.", "structures": "The lowest few forms of each molecule and the lowest path's saddles were relaxed in ωB97X-D3(BJ), in def2-TZVP with def2-SVP on C and H. So were that path's intermediates, and the reactants' complex and the deepest one where the potential binds them by over 34 kJ/mol, in one whole spin. That functional also gave the harmonic vibrations (by finite differences), the dipoles, the Mayer bond orders and the Hirshfeld charges, whose free atoms are spherical, spin-restricted Hartree–Fock ones.", "energies": "Single points on those structures in def2-TZVPD, with no counterpoise correction. ωB97M-V is the main method, and each molecule has the spin that is lowest in it. Open shells are unrestricted, and so is a singlet saddle, pair's complex or molecule with a partly filled d shell, where ωB97X-D3(BJ) finds that lower. Those states were tested for stability only in that functional, from which the others start. The d⁰ molecules of Cr, Ru and Os were tested too, unless a doubt says otherwise, but are taken as open shells only where all four functionals prefer that by 8 kJ/mol or more, since exact exchange favours it. Other singlet molecules are restricted and untested. r²SCAN has no exact exchange, and usually puts barriers too low. Spin–orbit coupling is left out, but for the levels of free O, OH and halogen atoms, which are from separate first-order PBE0 runs in our DFT code.", "thermal_terms": "Ideal gases at 1 bar, of rigid rotors with unscaled harmonic vibrations, each in one conformer. The entropy of modes under about 100 cm⁻¹ is damped by Grimme's formula. All the methods share these terms.", "rates": "Transition-state theory from the free reactants over each saddle, with Eckart's tunnelling. That is in series with their meeting, as hard spheres 5 Å across, and with the products' parting, by detailed balance with such a meeting (or for a single product, with its falling apart at kT/h). They're forward rates, in the limit of high pressure, with any complex in a steady state. An error of 10 kJ/mol changes one eightfold at 300 °C. The shared entropies' error can be tenfold too, and isn't in the spread."}, "known_errors": ["Against measurements on small molecules, ωB97M-V missed three of our five marks. Its reaction enthalpies are off by 7 kJ/mol on average (8%) in 27 cases with no transition metal, which passed, and by 20 (24%) in 14 with one, which missed. Its 16 rates of abstraction are off threefold on average, which passed. Its 12 other rates are off twentyfold, and their changes between like cases by 106%, which missed. The worst are its only two of transition metals: Ti(NMe2)4 with NH3 is ten million times too slow, for no known reason, and Fe(CO)4 with H2, which changes spin, 20,000 times too fast. Its 20 activation energies are off by 7 kJ/mol (42%), which missed. In that order CCSD(T), which lacks that Ti case, is off by 6%, 16%, elevenfold, eightfold and 21%. Four more cases have no calculated rate. Nearly all the rates are of silanes and germanes, and none is of Mo, W, Ru, Rh or Ir, nor of an exchange between centres, a silylation, an addition to an oxo or a transfer of O.", "In 47 random cases with a rate, most of them small, a separate search from other random starts gave one over ten times higher in 1 (2%), by 300,000 times, and over ten times lower in 2.", "DFT refines only the potential's lowest saddle for a stage, unless that fails. ", "No site's model was checked against a measurement on a surface. So a small difference between two sites may be chance."], "molecules": {"RuCp2": {"spin": "singlet", "reacting_bonds": ["Ru–C 2.17 Å, order 0.49; summed over that group's 5 donor atoms, 2.44"], "charges_e": ["Ru +0.30"], "dipole_D": 0.0, "symmetry_number": 10}, "Si(OH)4": {"spin": "singlet", "reacting_bonds": ["H–O 0.96 Å, order 0.94"], "dipole_D": 0.01, "symmetry_number": 2}, "Ru(OSi(OH)3)Cp": {"spin": "singlet", "reacting_bonds": ["Ru–O 2.03 Å, order 0.51"], "charges_e": ["Ru +0.37"], "dipole_D": 1.9, "symmetry_number": 1}, "CpH": {"spin": "singlet", "reacting_bonds": ["H–C 1.11 Å, order 0.92"], "dipole_D": 0.49, "symmetry_number": 2}}, "reaction_enthalpy_at_298_K_kJ_mol": {"ωB97M-V": 228.1, "PW6B95-D3(BJ)": 231.8, "PBE0-D3(BJ)": 235.7, "r²SCAN-D4": 221.7, "range": "14.0 kJ/mol, 6% of their mean size", "signs": "agree"}, "of_which_zero_point_kJ_mol": -2.7, "reaction_entropy_at_298_K_J_mol_K": 35.0, "ωB97M-V_reaction_free_energy_at_1_bar_kJ_mol": {"100 °C": 215.6, "200 °C": 213.0, "300 °C": 210.5, "400 °C": 208.3}, "paths": [{"whole_spin": "singlet", "tries": 224, "path": "The lowest found. A lower one may exist.", "stages": [{"saddle_between": "the reactants' complex and the products' complex, by descents on the potential, whose saddle is like this one", "imaginary_mode_cm-1": "1244i", "enthalpy_over_the_free_reactants_at_298_K_kJ_mol": {"ωB97M-V": 190.0, "PW6B95-D3(BJ)": 188.8, "PBE0-D3(BJ)": 179.2, "r²SCAN-D4": 157.0, "range": "33.0 kJ/mol, 18% of their mean size", "signs": "agree"}, "of_which_zero_point_kJ_mol": -9.9, "entropy_at_298_K_J_mol_K": -156.6, "parting": ["Ru–C 2.19 Å, order 0.45; summed over that group's 5 donor atoms, 1.30", "H–O 1.29 Å, order 0.31"], "forming": ["Ru–O 2.12 Å, order 0.36", "H–C 1.31 Å, order 0.57"], "charge_on_the_first_reactants_atoms_e": 0.23, "structure_Å": "Ru 0.00 0.00 0.00; C -1.83 -0.12 -1.13; H -2.48 -1.00 -1.09; C -1.87 0.97 -0.19; H -2.61 1.10 0.60; C -0.80 1.87 -0.54; H -0.57 2.80 -0.02; C -0.10 1.33 -1.66; H 0.76 1.77 -2.16; C -0.74 0.09 -2.01; H -0.43 -0.59 -2.80; C 1.90 -1.14 2.00; H 2.23 -1.59 2.94; C 1.61 0.30 1.85; H 1.36 0.97 2.68; C 1.99 0.72 0.57; H 2.11 1.75 0.23; C 2.39 -0.46 -0.17; H 2.72 -0.48 -1.21; C 2.40 -1.54 0.71; H 2.67 -2.57 0.44; O -1.61 -0.14 3.07; H -1.07 0.52 2.63; Si -1.73 -1.53 2.19; O -1.87 -2.74 3.30; H -1.44 -2.58 4.14; O -3.10 -1.59 1.29; H -3.88 -1.91 1.76; O -0.45 -1.68 1.21; H 0.70 -1.65 1.80"}], "lowest_complexes_found": [{"what": "the reactants' complex", "enthalpy_over_the_free_reactants_at_298_K_kJ_mol": {"ωB97M-V": -33.9, "PW6B95-D3(BJ)": -31.8, "PBE0-D3(BJ)": -34.6, "r²SCAN-D4": -34.1, "range": "2.8 kJ/mol, 8% of their mean size", "signs": "agree"}, "entropy_at_298_K_J_mol_K": -145.1, "parting": ["Ru–C 2.16 Å, order 0.49; summed over that group's 5 donor atoms, 2.49", "H–O 0.97 Å, order 0.88"], "forming": ["Ru–O 3.61 Å, order 0.00", "H–C 2.53 Å, order 0.00"], "charge_on_the_first_reactants_atoms_e": 0.04}]}], "rates": {"°C": [100, 200, 300, 400], "log10_rate_constant_cm3_per_molecule_and_s": {"ωB97M-V": [-41.3, -35.7, -31.9, -29.3], "PW6B95-D3(BJ)": [-41.2, -35.5, -31.8, -29.2], "PBE0-D3(BJ)": [-40.8, -34.5, -31.0, -28.5], "r²SCAN-D4": [-38.8, -32.5, -29.0, -26.8], "range": [2.5, 3.2, 2.9, 2.5]}, "ωB97M-V_log10_chance_per_collision": [-31.8, -26.1, -22.5, -19.9], "ωB97M-V_limited_at_300_°C_by": "a saddle", "ωB97M-V_tunnelling_factor_at_the_highest_saddle": [1.0, 1.0, 1.0, 1.0]}, "doubts": ["Some of these results are doubtful; see the notes after them."], "notes_on_the_results": {"doubts": ["In the product the new group has bent back and binds the metal again (Ru–O 2.20 Å, order 0.23), which lowers its enthalpy and entropy. A surface may not allow that, unless it's by a neighbouring group of the site itself."]}, "run_times": ["search over shapes, conformers and spins, with the learned potential OrbMol-v2, 4 runs (9 to 21 atoms): 20 to 160 s each on 4 vCPUs (AMD EPYC, Intel Xeon).", "ωB97X-D3(BJ) relaxations and vibrations, and single points in four functionals, in PySCF, 2 runs (9 to 21 atoms): 128 to 1,878 s each on 8 vCPUs (AMD EPYC).", "ωB97X-D3(BJ) relaxations and vibrations, and single points in four functionals, in PySCF (19 atoms): 1,898 s on 16 vCPUs (AMD EPYC).", "ωB97X-D3(BJ) relaxations and vibrations, and single points in four functionals, in PySCF (11 atoms): 154 s on 4 vCPUs (AMD EPYC).", "search for a reaction's path, with the learned potential OrbMol-v2, 2 runs (30 atoms): 1,700 to 2,583 s each on 16 vCPUs (AMD EPYC).", "ωB97X-D3(BJ) saddle search and vibrations, and single points in four functionals, in PySCF (30 atoms): 6,292 s on 16 vCPUs (AMD EPYC).", "ωB97X-D3(BJ) relaxation of a complex, its vibrations, and single points in four functionals, in PySCF (30 atoms): 6,761 s on 16 vCPUs (AMD EPYC)."]}